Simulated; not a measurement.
{"material": "amorphous Ge₂₁Si₁₅Te₆₄", "family": "chalcogenide glasses", "design": {"Ge": 21, "As": 0, "Sb": 0, "Si": 15, "Ga": 0, "chalcogens": {"Te": 100}}, "nominal_atomic_percent": {"Ge": 21, "Si": 15, "Te": 64.0}, "method": "One small cell of this glass, which a learned potential quenched from the melt. r²SCAN-D3 in the DFT code relaxed the atoms without spin, in a cell whose volume the potential had set, and HSE06 was run on the result. A gap lies between a cell's highest filled and lowest empty levels at Γ. The gap without tail states leaves about four orbitals per hundred atoms out of each band. The formation energy is from the elements' crystals, with no correction. The quench is many orders of magnitude faster than any real melt's, and the glass has no hydrogen or pores, so a deposited film may be denser or lighter. This composition may crystallise or unmix when it is really melted. In tests r²SCAN-D3 lowered the potential's resting cells by 20 to 75 meV/atom, so the potential's structures are approximate.", "check_against_measurements": "None of these values has been checked against measurements.", "atoms_in_the_cell": {"Ge": 17, "Si": 12, "Te": 51}, "shows_crystalline_order": false, "formation_energy_ev_per_atom": 0.044, "r2scan_gap_ev": 0.727, "r2scan_gap_without_tail_states_ev": 1.179, "hse06_gap_ev": 1.007, "hse06_gap_without_tail_states_ev": 1.533, "relaxation": {"converged": true, "steps": 25, "energy_change_ev": -2.983, "largest_force_left_ev_per_angstrom": 0.043}, "structure_from_the_learned_potential": {"cubic_cell_side_angstrom": 14.085, "positions_angstrom": {"Ge": [[2.537, 1.351, 9.581], [7.789, 5.37, 2.739], [4.469, 5.067, 4.127], [8.883, 10.54, 10.041], [10.091, 8.867, 1.323], [11.876, 0.258, 13.467], [13.435, 13.543, 4.03], [4.695, 9.593, 12.402], [0.352, 3.867, 9.869], [13.325, 1.984, 6.442], [9.714, 6.915, 7.182], [7.393, 7.654, 8.246], [10.475, 11.355, 4.181], [13.725, 5.525, 11.633], [10.11, 12.791, 0.746], [5.615, 2.322, 11.665], [4.873, 1.746, 1.428]], "Si": [[10.475, 5.682, 0.088], [2.229, 7.492, 4.257], [7.147, 3.813, 8.085], [9.029, 2.442, 12.692], [10.295, 3.374, 0.361], [1.922, 13.641, 0.859], [11.809, 10.117, 7.834], [7.515, 11.122, 2.279], [5.196, 11.203, 8.885], [9.822, 3.585, 6.348], [2.765, 0.403, 7.332], [2.248, 7.293, 12.654]], "Te": [[8.291, 10.896, 13.953], [0.417, 13.613, 6.838], [11.148, 5.974, 11.773], [2.187, 2.037, 1.053], [1.729, 12.648, 3.159], [0.728, 7.698, 10.676], [4.581, 12.775, 6.94], [5.982, 9.567, 7.112], [13.639, 2.141, 3.875], [4.365, 12.78, 0.278], [8.668, 9.259, 3.662], [10.982, 11.044, 11.56], [4.698, 7.772, 3.879], [5.16, 0.763, 3.958], [2.991, 3.917, 9.826], [4.625, 6.902, 12.011], [11.959, 6.831, 1.712], [8.011, 8.176, 10.736], [1.406, 10.203, 7.012], [8.605, 13.31, 3.038], [5.366, 4.509, 1.639], [1.855, 7.506, 6.782], [10.614, 1.149, 11.24], [11.819, 7.721, 8.605], [3.827, 0.075, 11.401], [12.914, 11.529, 9.64], [9.087, 2.964, 2.486], [0.768, 8.975, 2.92], [2.529, 9.306, 0.001], [12.975, 10.085, 5.57], [7.43, 3.152, 5.65], [1.839, 5.124, 3.535], [6.554, 1.649, 9.199], [5.023, 11.119, 2.557], [13.703, 4.424, 7.432], [9.484, 10.969, 7.499], [12.681, 2.592, 0.38], [5.576, 5.741, 8.233], [0.176, 12.935, 13.248], [8.215, 6.792, 0.369], [10.713, 5.54, 5.061], [3.254, 10.292, 10.162], [6.891, 12.209, 10.469], [10.805, 1.275, 6.609], [3.362, 2.129, 5.566], [7.683, 4.388, 11.823], [0.001, 1.318, 10.231], [7.24, 0.84, 13.402], [11.92, 11.121, 1.828], [9.545, 4.56, 8.724], [1.116, 5.361, 13.787]]}}, "structure_relaxed_by_dft": {"cubic_cell_side_angstrom": 14.085, "positions_angstrom": {"Ge": [[2.658, 1.439, 9.769], [7.231, 5.353, 2.564], [3.948, 5.034, 3.933], [8.737, 10.567, 10.076], [10.426, 8.984, 1.212], [11.793, 0.091, 13.082], [0.066, 13.712, 4.147], [4.659, 9.764, 12.145], [0.183, 3.747, 9.875], [13.625, 2.383, 6.024], [9.576, 6.808, 7.244], [7.273, 7.627, 8.166], [10.352, 11.596, 4.096], [13.544, 5.414, 11.586], [9.895, 12.838, 0.477], [6.347, 1.792, 11.432], [4.572, 1.788, 1.295]], "Si": [[10.65, 5.744, 0.358], [2.427, 7.976, 4.531], [7.186, 3.692, 8.042], [9.112, 2.7, 12.783], [10.253, 3.458, 0.615], [2.499, 12.917, 1.101], [11.663, 10.196, 7.966], [7.544, 10.794, 2.192], [5.079, 11.272, 8.869], [9.774, 3.596, 5.945], [2.988, 0.59, 7.477], [2.105, 7.134, 12.422]], "Te": [[8.176, 10.866, 13.833], [0.531, 14.028, 6.914], [11.002, 5.873, 11.922], [1.822, 1.243, 0.777], [2.452, 12.385, 3.676], [0.526, 7.572, 10.536], [4.636, 12.83, 6.907], [5.769, 9.529, 7.113], [0.768, 2.218, 3.66], [4.916, 12.453, 0.466], [8.923, 9.216, 3.617], [10.816, 10.774, 11.673], [4.951, 7.587, 4.202], [4.642, 0.946, 3.894], [2.768, 4.035, 9.609], [4.529, 7.023, 11.965], [12.27, 7.052, 1.733], [7.877, 8.151, 10.63], [1.147, 10.471, 7.32], [8.302, 13.164, 2.829], [4.758, 4.531, 1.395], [1.667, 7.814, 6.928], [10.582, 1.452, 11.129], [11.58, 7.768, 8.639], [4.032, 0.702, 11.853], [12.89, 11.317, 9.867], [8.671, 3.082, 2.508], [1.212, 9.789, 3.246], [2.578, 9.24, 13.863], [12.84, 10.601, 5.793], [7.379, 2.842, 5.655], [1.392, 5.882, 3.601], [6.945, 1.355, 8.941], [5.118, 10.149, 2.227], [13.351, 4.526, 7.548], [9.356, 11.07, 7.611], [12.201, 1.943, 0.891], [5.582, 5.629, 8.155], [0.955, 11.575, 13.693], [8.304, 6.742, 0.424], [10.274, 5.818, 4.847], [3.03, 10.765, 10.179], [6.746, 12.192, 10.583], [11.119, 1.514, 5.708], [3.732, 2.584, 6.066], [7.247, 4.225, 11.921], [0.117, 1.211, 10.491], [7.575, 0.824, 13.56], [11.848, 11.444, 1.853], [9.644, 4.389, 8.463], [1.065, 5.173, 13.625]]}}, "run_times": ["a learned potential's quench at 0.5 K/ps in LAMMPS, 4 melts to a run, 4 runs (400 atoms): 3,989 to 4,137 s each on 4 vCPUs (Intel Xeon).", "a learned potential's quench of 6 small cells in LAMMPS (80 atoms): 245 s on 4 vCPUs (AMD EPYC).", "r²SCAN-D3 relaxation, 6 runs (80 to 81 atoms): 161 to 394 s each on 16 vCPUs (AMD EPYC, Intel Xeon).", "r²SCAN-D3 single point, 6 runs (80 to 81 atoms): 10 to 18 s each on 16 vCPUs (AMD EPYC, Intel Xeon).", "HSE06 single point, 6 runs (80 to 81 atoms): 30 to 99 s each on 16 vCPUs (AMD EPYC, Intel Xeon)."]}